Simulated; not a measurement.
{"formula": "CsRbZnF5", "space_group": "Pmmm", "property": "band gap", "method": {"name": "HSE06, without phonons or spin–orbit coupling", "program": "dft", "known_error": "We have no test on such magnets, and in our tests on 44 magnetic insulators of 3d metals HSE06 missed the measured gap by 0.7 eV on average."}, "notes": ["Whether the gap is direct is judged in the zone of the magnetic cell, which is twice as large as the crystal's primitive cell and folds its bands.", "The remaining notes are on the crystal's structure and ground state.", "r²SCAN can choose the wrong magnetic order, or give one to a crystal that really has none."], "structure": {"cell": {"a": 4.145, "b": 5.946, "c": 6.409}, "sites": [["Cs", "1a", 0, 0, 0], ["Rb", "1g", 0, 0.5, 0.5], ["Zn", "1d", 0.5, 0, 0.5], ["F", "1c", 0, 0, 0.5], ["F", "4v", 0.5, 0.2245, 0.2937]], "relaxed_in": "r²SCAN", "starting_structure": "a guess, made by putting other elements into another crystal's structure, and relaxing or resizing it with learned potentials"}, "values": {"band_gap_eV": 1.66, "gap_type": "direct", "least_direct_gap_eV": 1.66, "sizes_of_the_largest_moments_within_atomic_spheres_μB": {"Zn": 0.31, "F": 0.18}}, "ground_state": {"method": "r²SCAN", "program": "dft", "energy_above_hull_meV_per_atom": 0, "band_gap_eV": 0.28, "magnetic_order": "antiferromagnetic"}, "run_times": {"this_property": ["HSE06 single point with band energies, 2 runs (16 atoms, 3×3×3 k-mesh, bands at 4 k-points, spin-polarised): 27 to 45 s each on 16 vCPUs (Intel Xeon)."]}}